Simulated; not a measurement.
{"material": "F-43m NbRuSb(100) on I-4 ZnIn₂Te₄(100)", "family": "junctions of semiconductors and insulators", "design": {"substrate": "ZnIn2Te4", "film": "NbRuSb", "fit": 1}, "method": "One abrupt interface between two stoichiometric slabs in vacuum, at 0 K, with the film strained to the substrate. Indices are on the axes of each space group's standard setting. Each crystal was relaxed beforehand in r²SCAN+rVV10 in VASP. The learned potential PET-MAD ranked its faces and endings, and with D3 chose the arrangement, and but for magnetic metals and some other magnets set the film's thinning and inner displacements and each slab's far face, which DFT holds as they are. r²SCAN+rVV10 in our DFT code (PAW, 480 eV, dipole correction) relaxed up to 6 Å on each side of the interface, and the same atoms of each slab alone, for up to three pairs of endings. The values are those of the pair with the highest work of separation less the cost of its two cuts, which is the potential's less what the bare slabs gain in DFT. Band edges are those of the unstrained bulk crystals in HSE06, plus any spin–orbit shift from r²SCAN in VASP, lined up by the atoms' potentials in each slab's middle, and followed to the interface along any field there.", "check_against_measurements": {"summary": "The valence offsets were compared with published measurements on 103 pairs, whatever face was measured, and the conduction offsets on 40, many of them derived from measured gaps. They were 0.91 and 0.93 eV off (root mean square). Half of the valence offsets were within 0.38 eV, but 19 missed by over 1 eV, and the worst by 3.9 eV. Sorted afterwards, those with a face that is said to be made neutral by a partly filled plane, or with a warning of a field, did no better than predicting no change, and those with a gap of over 6 eV were about 1.2 eV off. The work and the dipole are unchecked. About a fifth of the library was added after this comparison: most of its magnets, ordered alloys and semimetals, every crystal of over 24 atoms, and those with Pr, Nd or a noble gas.", "properties": {"valence offset": {"bar": "missed, with a mean error in a change of 0.92 eV, against a bar of 0.35 and 1.76 for predicting no change", "least_change_taken_as_resolved": "0.95 eV"}, "conduction offset": {"bar": "missed, with a mean error in a change of 0.70 eV, against a bar of 0.35 and 1.42 for predicting no change", "least_change_taken_as_resolved": "0.95 eV"}}}, "known_limit": "Our DFT code often warns that a k-mesh, which is shifted off Γ, lacks the crystal's symmetry. For 107 bulk crystals with that warning, the HSE06 gaps were within 0.1 eV of VASP's. Its effect on the slabs is untested.", "warnings": ["Nothing tests how far the two crystals would react in time, or whether this interface could be grown. Other faces, endings or oxygen contents can give very different values."], "caution": "Some of these results are doubtful; see the notes after them.", "substrate": {"formula": "ZnIn2Te4", "space_group": "I-4", "lattice_lengths_A": [6.153, 6.153, 12.383], "face": "(100)", "cells_in_the_ending": 1, "outer_planes_before_relaxing": "Te₂, ZnIn₂ at 1.8 Å (the cut goes through a plane of Te₃, and leaves it partly filled, with Te₂)", "on_the_relaxed_bare_face": "each element's outermost atom lies at a depth of 0.0 Å for Te, 1.5 Å for In and 2.2 Å for Zn", "hse06_gap_eV": 1.45, "r2scan_rvv10_gap_without_spin_orbit_coupling_eV": 1.36, "spin_orbit_coupling_included": true, "bare_ionisation_energy_eV": 5.77, "bare_electron_affinity_eV": 4.32}, "film": {"formula": "NbRuSb", "space_group": "F-43m", "lattice_lengths_A": [6.15, 6.15, 6.15], "face": "(100)", "cells_in_the_ending": 2, "outer_planes_before_relaxing": "Ru, Nb₂Sb₂ at 1.5 Å", "on_the_relaxed_bare_face": "each element's outermost atom lies at a depth of 0.0 Å for Ru, 1.0 Å for Sb and 1.3 Å for Nb", "note": "The lattice lengths are the unstrained crystal's, and the bare levels the strained film's.", "hse06_gap_eV": 0.99, "r2scan_rvv10_gap_without_spin_orbit_coupling_eV": 0.56, "spin_orbit_coupling_included": true, "bare_ionisation_energy_eV": 4.57, "bare_electron_affinity_eV": 3.57}, "fit": "4 cells of NbRuSb(100) on 1 of ZnIn₂Te₄(100), with [010] along [010], in 76.2 Å² and 152 atoms; the film is strained by +0.7% and +0.1% in the plane and −0.2% along its normal", "values": {"valence_offset_eV": 0.04, "conduction_offset_eV": -0.42, "work_of_separation_J_per_m2": 1.24, "shortest_distance_across_A": 2.73, "interface_dipole_eV": -1.16, "alignment": "between types I and II, as the two valence edges are nearly level"}, "standard_errors": {}, "definitions": {"valence_offset_eV": "The film's valence edge less the substrate's.", "conduction_offset_eV": "The film's conduction edge less the substrate's.", "work_of_separation_J_per_m2": "The energy to part the interface into two relaxed slabs, with the film still strained.", "shortest_distance_across_A": "The shortest distance between an atom of the substrate and one of the film.", "interface_dipole_eV": "How far joining raises the film's levels against the substrate's, from where a common vacuum level puts them."}, "search": ["the learned potential PET-MAD, with D3's dispersion, relaxed 32 placings, and has a work of separation of 1.13 J/m² for this one", "ZnIn₂Te₄ ends, before relaxing and in one cell of its face, in Te₂, ZnIn₂ at 1.8 Å (the cut goes through a plane of Te₃, and leaves it partly filled, with Te₂)", "NbRuSb(100) is made neutral by a partly filled outer plane, and ends, before relaxing and in 2 cells of its face, in Ru, Nb₂Sb₂ at 1.5 Å"], "other_endings": [], "bonding": "shortest distance across 2.73 Å (Ru–In, the film's atom first); contacts within 1.17 times their covalent radii and 0.7 Å of both atoms' shortest: Ru–In 1.3 per nm² at 2.73 Å, Nb–Te 2.6 per nm² at 2.76–2.82 Å, Ru–Te 2.6 per nm² at 2.79–2.81 Å", "structure": {"cell_A": [[6.153, 0.0, 0.0], [0.0, 12.383, 0.0], [0.0, 0.0, 64.0]], "symbols": "Te Te Zn In In Te Te Te Te Zn In In Te Te Te Te Zn In In Te Te Te Te Zn In In Te Te Te Te Zn In In Te Te Te Te Zn In In Te Te Te Te Zn In In Te Te Te Te Zn In In Te Te Ru Nb Sb Nb Sb Ru Ru Nb Sb Nb Sb Ru Ru Nb Sb Nb Sb Ru Ru Nb Sb Nb Sb Ru Ru Nb Sb Nb Sb Ru Ru Nb Sb Nb Sb Ru Ru Nb Sb Nb Sb Ru Ru Nb Sb Nb Sb Ru Ru Nb Sb Nb Sb Ru Ru Nb Sb Nb Sb Ru Ru Nb Sb Nb Sb Ru Ru Nb Sb Nb Sb Ru Ru Nb Sb Nb Sb Ru Ru Nb Sb Nb Sb Ru Ru Nb Sb Nb Sb Ru Ru Nb Sb Nb Sb Ru", "substrate_atoms": 56, "positions_from_the_learned_potential_A": [[4.68, 10.9, 7.09], [1.63, 7.57, 7.15], [2.68, 6.66, 9.25], [3.5, 11.87, 9.3], [0.04, 9.18, 8.66], [1.45, 4.57, 10.24], [4.84, 1.67, 10.37], [4.49, 7.92, 10.6], [1.48, 10.67, 10.69], [0.0, 0.03, 12.03], [6.14, 6.19, 12.03], [3.06, 3.11, 12.03], [4.52, 10.75, 13.33], [1.77, 7.83, 13.47], [1.31, 1.64, 13.65], [4.71, 4.55, 13.79], [3.08, 6.19, 15.1], [3.08, 12.38, 15.1], [6.15, 9.29, 15.1], [1.45, 4.55, 16.41], [4.84, 1.64, 16.54], [4.39, 7.83, 16.73], [1.63, 10.75, 16.86], [6.15, 12.38, 18.17], [6.15, 6.19, 18.17], [3.08, 3.1, 18.17], [4.52, 10.75, 19.48], [1.77, 7.83, 19.62], [1.31, 1.64, 19.8], [4.71, 4.55, 19.94], [3.08, 6.19, 21.25], [3.08, 12.38, 21.25], [6.15, 9.29, 21.25], [1.45, 4.55, 22.56], [4.84, 1.64, 22.7], [4.39, 7.83, 22.88], [1.63, 10.75, 23.02], [6.15, 12.38, 24.33], [6.15, 6.19, 24.33], [3.08, 3.1, 24.33], [4.52, 10.75, 25.64], [1.77, 7.83, 25.77], [1.31, 1.64, 25.96], [4.71, 4.55, 26.09], [3.17, 6.26, 27.48], [2.94, 12.24, 27.33], [6.1, 9.2, 27.41], [1.3, 4.77, 28.57], [4.65, 1.61, 28.61], [4.55, 7.81, 29.21], [1.63, 10.65, 29.28], [0.11, 0.18, 30.01], [0.58, 6.46, 30.85], [2.86, 3.13, 30.14], [0.8, 2.01, 31.68], [4.26, 4.96, 31.65], [5.59, 9.36, 56.91], [4.16, 7.92, 55.6], [3.88, 11.08, 55.89], [0.87, 10.79, 55.61], [1.15, 7.64, 55.89], [2.52, 9.36, 54.18], [5.59, 0.07, 54.19], [0.99, 1.61, 52.69], [0.97, 10.9, 52.64], [4.04, 10.92, 52.69], [4.06, 7.82, 52.64], [5.59, 9.36, 51.14], [2.52, 0.08, 51.14], [4.05, 7.81, 49.61], [4.05, 10.91, 49.61], [0.98, 10.91, 49.61], [0.98, 7.82, 49.61], [2.52, 9.36, 48.08], [5.59, 0.08, 48.08], [0.98, 1.62, 46.54], [0.98, 10.91, 46.54], [4.05, 10.91, 46.54], [4.05, 7.82, 46.54], [5.59, 9.36, 45.01], [2.52, 0.08, 45.01], [4.05, 1.62, 43.47], [4.05, 10.91, 43.47], [0.98, 10.91, 43.47], [0.98, 7.82, 43.47], [2.52, 9.36, 41.94], [5.59, 0.08, 41.94], [0.98, 1.62, 40.4], [0.98, 10.91, 40.4], [4.05, 10.91, 40.4], [4.05, 7.82, 40.4], [5.59, 9.36, 38.87], [2.52, 0.08, 38.87], [4.07, 1.62, 37.33], [4.05, 10.92, 37.36], [0.98, 10.91, 37.32], [0.98, 7.82, 37.33], [2.51, 9.4, 35.8], [5.61, 0.06, 35.82], [0.92, 7.83, 34.29], [0.86, 10.79, 34.11], [4.0, 10.98, 34.36], [4.08, 7.91, 34.15], [2.58, 0.08, 33.01], [5.59, 3.17, 56.91], [4.16, 1.73, 55.6], [3.88, 4.89, 55.89], [0.87, 4.6, 55.61], [1.15, 1.45, 55.89], [2.52, 3.17, 54.18], [5.59, 6.26, 54.19], [0.99, 7.8, 52.69], [0.97, 4.71, 52.64], [4.04, 4.73, 52.69], [4.06, 1.63, 52.64], [5.59, 3.17, 51.14], [2.52, 6.27, 51.14], [4.05, 1.62, 49.61], [4.05, 4.72, 49.61], [0.98, 4.72, 49.61], [0.98, 1.62, 49.61], [2.52, 3.17, 48.08], [5.59, 6.27, 48.08], [0.98, 7.81, 46.54], [0.98, 4.72, 46.54], [4.05, 4.72, 46.54], [4.05, 1.62, 46.54], [5.59, 3.17, 45.01], [2.52, 6.27, 45.01], [4.05, 7.81, 43.47], [4.05, 4.72, 43.47], [0.98, 4.72, 43.47], [0.98, 1.62, 43.47], [2.52, 3.17, 41.94], [5.59, 6.27, 41.94], [0.98, 7.81, 40.4], [0.98, 4.72, 40.4], [4.05, 4.72, 40.4], [4.05, 1.62, 40.4], [5.59, 3.17, 38.87], [2.52, 6.27, 38.87], [4.05, 7.84, 37.32], [4.05, 4.72, 37.38], [0.97, 4.73, 37.34], [0.98, 1.63, 37.38], [2.54, 3.18, 35.83], [5.55, 6.27, 35.83], [1.14, 1.51, 34.4], [0.86, 4.64, 34.24], [3.99, 4.79, 34.39], [4.24, 1.76, 34.2], [2.26, 6.42, 32.94]], "relaxed_positions_A": [[4.68, 10.9, 7.09], [1.63, 7.57, 7.15], [2.68, 6.66, 9.25], [3.5, 11.87, 9.3], [0.04, 9.18, 8.66], [1.45, 4.57, 10.24], [4.84, 1.67, 10.37], [4.49, 7.92, 10.6], [1.48, 10.67, 10.69], [0.0, 0.03, 12.03], [6.14, 6.19, 12.03], [3.06, 3.11, 12.03], [4.52, 10.75, 13.33], [1.77, 7.83, 13.47], [1.31, 1.64, 13.65], [4.71, 4.55, 13.79], [3.08, 6.19, 15.1], [3.08, 12.38, 15.1], [6.15, 9.29, 15.1], [1.45, 4.55, 16.41], [4.84, 1.64, 16.54], [4.39, 7.83, 16.73], [1.63, 10.75, 16.86], [6.15, 12.38, 18.17], [6.15, 6.19, 18.17], [3.08, 3.1, 18.17], [4.52, 10.75, 19.48], [1.77, 7.83, 19.62], [1.31, 1.64, 19.8], [4.71, 4.55, 19.94], [3.08, 6.19, 21.25], [3.08, 12.38, 21.25], [6.15, 9.29, 21.25], [1.45, 4.55, 22.56], [4.84, 1.64, 22.7], [4.39, 7.83, 22.88], [1.63, 10.75, 23.02], [6.15, 12.38, 24.33], [6.15, 6.19, 24.33], [3.08, 3.1, 24.33], [4.52, 10.75, 25.64], [1.77, 7.83, 25.77], [1.31, 1.64, 25.96], [4.71, 4.55, 26.09], [3.16, 6.27, 27.49], [2.93, 12.22, 27.32], [6.08, 9.18, 27.41], [1.26, 4.84, 28.61], [4.62, 1.68, 28.53], [4.52, 7.8, 29.21], [1.61, 10.63, 29.25], [0.08, 0.2, 29.83], [0.66, 6.56, 30.93], [2.88, 3.2, 30.13], [0.96, 1.82, 31.62], [4.36, 4.93, 31.69], [5.59, 9.35, 56.98], [4.17, 7.92, 55.68], [3.88, 11.07, 55.96], [0.87, 10.78, 55.68], [1.15, 7.63, 55.96], [2.52, 9.35, 54.26], [5.6, 0.06, 54.26], [1.0, 1.6, 52.76], [0.98, 10.9, 52.71], [4.05, 10.91, 52.76], [4.07, 7.81, 52.71], [5.6, 9.35, 51.22], [2.52, 0.07, 51.22], [4.06, 7.8, 49.68], [4.06, 10.9, 49.68], [0.98, 10.9, 49.68], [0.98, 7.81, 49.68], [2.52, 9.35, 48.15], [5.6, 0.07, 48.15], [0.98, 1.61, 46.61], [0.98, 10.9, 46.61], [4.06, 10.9, 46.61], [4.06, 7.81, 46.61], [5.6, 9.35, 45.08], [2.52, 0.07, 45.08], [4.06, 1.61, 43.54], [4.06, 10.9, 43.54], [0.98, 10.9, 43.54], [0.98, 7.81, 43.54], [2.52, 9.35, 42.01], [5.6, 0.07, 42.01], [0.98, 1.61, 40.48], [0.98, 10.9, 40.48], [4.06, 10.9, 40.48], [4.06, 7.81, 40.48], [5.6, 9.35, 38.94], [2.52, 0.07, 38.94], [4.07, 1.61, 37.4], [4.06, 10.9, 37.43], [0.98, 10.89, 37.39], [0.98, 7.81, 37.41], [2.52, 9.37, 35.88], [5.61, 0.05, 35.9], [0.94, 7.8, 34.34], [0.88, 10.8, 34.24], [4.03, 10.95, 34.42], [4.11, 7.92, 34.25], [2.58, 0.07, 33.11], [5.59, 3.16, 56.98], [4.17, 1.72, 55.68], [3.88, 4.88, 55.96], [0.87, 4.59, 55.68], [1.15, 1.44, 55.96], [2.52, 3.16, 54.26], [5.6, 6.25, 54.26], [1.0, 7.79, 52.76], [0.98, 4.7, 52.71], [4.05, 4.72, 52.76], [4.07, 1.62, 52.71], [5.6, 3.16, 51.22], [2.52, 6.26, 51.22], [4.06, 1.61, 49.68], [4.06, 4.71, 49.68], [0.98, 4.71, 49.68], [0.98, 1.62, 49.68], [2.52, 3.16, 48.15], [5.6, 6.26, 48.15], [0.98, 7.8, 46.61], [0.98, 4.71, 46.61], [4.06, 4.71, 46.61], [4.06, 1.62, 46.61], [5.6, 3.16, 45.08], [2.52, 6.26, 45.08], [4.06, 7.8, 43.54], [4.06, 4.71, 43.54], [0.98, 4.71, 43.54], [0.98, 1.62, 43.54], [2.52, 3.16, 42.01], [5.6, 6.26, 42.01], [0.98, 7.8, 40.48], [0.98, 4.71, 40.48], [4.06, 4.71, 40.48], [4.06, 1.62, 40.48], [5.6, 3.16, 38.94], [2.52, 6.26, 38.94], [4.06, 7.82, 37.38], [4.06, 4.71, 37.44], [0.98, 4.71, 37.4], [0.98, 1.62, 37.44], [2.54, 3.16, 35.9], [5.56, 6.27, 35.89], [1.11, 1.54, 34.43], [0.87, 4.61, 34.33], [3.98, 4.8, 34.42], [4.24, 1.74, 34.29], [2.37, 6.35, 33.05]], "largest_force_eV_per_A": 0.05}, "notes_on_the_results": {"warnings": ["ZnIn₂Te₄'s bare levels, and so the dipole, are those of its partly filled plane, and may be far from a real surface's. So may the line-up, where the crystals hardly bond.", "Alone, the slab of NbRuSb has states deep in its gap, as a face that isn't fully reconstructed does. Its bare levels, the dipole and the work may therefore be far from a real surface's, and so may the line-up where the crystals hardly bond.", "The joined cell has next to no gap in r²SCAN, so the offsets depend on how the states there are filled."]}, "run_times": ["structure search with the learned potential PET-MAD and D3 (152 atoms): 235 s on 16 vCPUs (Intel Xeon).", "r²SCAN+rVV10 potentials and edges of a bulk crystal in our DFT code, 2 runs (3 to 7 atoms): 7 to 10 s each on 16 vCPUs (AMD EPYC, Intel Xeon).", "HSE06 band edges of a bulk crystal in our DFT code, 2 runs (3 to 7 atoms): 9 to 14 s each on 16 vCPUs (AMD EPYC).", "r²SCAN+rVV10 relaxation of a slab in our DFT code, 3 runs (56 to 152 atoms): 80 to 1,505 s each on 16 vCPUs (AMD EPYC, Intel Xeon).", "r²SCAN+rVV10 single point of a slab in our DFT code, 3 runs (56 to 152 atoms): 83 to 377 s each on 16 vCPUs (AMD EPYC, Intel Xeon)."]}